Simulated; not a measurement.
{"what": "One Ne atom of 25 eV hits a rearranged form of amorphous Si₃N₄ with F and NH, along the normal, as an ion from a plasma would", "aimed_at": "a point 0.1 Å from the highest Si atom", "series": "Other records change one of the energy, the projectile, the angle, the aim and the surface.", "method": "Born–Oppenheimer dynamics on r²SCAN forces from plane-wave PAW DFT in VASP, at a cutoff of 400 eV, with the PAW files Si_GW, N_GW_new, H_GW, F_GW_new and Ne_GW, the Γ point, Gaussian smearing of 0.08 eV and no dipole correction. Our script moved the atoms by velocity Verlet, with a varying time step. The slab was relaxed in r²SCAN, to forces of 0.02 eV/Å, and starts at rest, with no thermal or zero-point motion. The Ne arrives as a neutral atom with 25 eV far from the surface, and stands for an ion that has been neutralised on its way in. The atoms at the slab's back are on weak springs, with friction and a mass of at least 16 daltons, so that they take up the shock as a deep solid would. Atoms over 6.1 Å to the side of the first contact have a weaker friction, which takes up what would have spread sideways, unless the projectile has touched them or they're off their sites. Spin-polarised states are tried as atoms come loose. They're also tried every 70 steps while a bond is broken. If a trial's state is lower, and the atom or group that gains the moment is loose, that gets the difference back as motion, having been pulled back by too high a state. Otherwise the difference is lost. Whatever comes clear of the slab is taken out of the cell, and its energy is corrected for the rest of its way by calculating it and the slab apart. The run ends 60 fs after the last atom had 1 eV or was on its way out, or at a limit of time or steps. It goes on for up to 510 fs after the hardest collision while a halogen, or a projectile heavier than He, is driven in and most of the energy is potential, since it may then rebound. If a bond has changed, an atom other than H is over 2 Å from its place, or the slab has gained or lost an atom, it's then relaxed with its back held, which is a sudden quench.", "surface": "The slab was cut from a glass that learned NEP potentials quenched from the melt, and that r²SCAN+rVV10 relaxed to zero stress. Its lower part is held, and the cut bonds there are capped with H. The learned PET-MAD-S 1.6 annealed both the glass and the slab's top, and r²SCAN+rVV10 then chose among several forms. This is one patch of 1.2 nm² of one glass, whose sites differ from each other and from other patches'. Its top has tetrahedra that share an edge, which may be unusually reactive. All that, and any count in its name, describes the surface as it was first made. A further search with nothing added, on learned potentials and then in DFT, found a rearranged form, which is the start here. Its energy against the first, in eV a cell, is -0.44 in r²SCAN+rVV10, -0.82 in RPBE and -0.46 in rev-vdW-DF2. Back bonds broken: 2 Si–N. New ones: 2 Si–N. Pairs of tetrahedra that share an edge, which may be unusually reactive: 6, against 5 at first. A real surface needn't have this form. For this impact it was repeated sideways, to 2 times the area. The cell is Si₆₂N₈₂F₁₀H₃₆, over 233 Å², and 8.8 Å thick. Here only 54 atoms count as its back, and the rest are free.", "known_errors": "This is one trajectory, and no yield or mean. The first collision changes smoothly with the aim and the energy, but what leaves and what damage stays can change wholly with a shift of a few tenths of an Å, as a real surface's vibrations would bring. The surface is undamaged, where one under a plasma is soon disordered. The electrons stay in their ground state, so an ion's neutralisation energy and any heating of the electrons are left out. Along the part of its path that lies no more than 1 Å outside the slab, Lindhard and Scharff's formula puts the projectile's loss to them at 0.8 eV (3% of its energy), which is only a rough guide for so slow an atom, and ignores the slab's gap, which should lessen it. The usual cells' sizes and frictions were tested with the learned potential NEP89 and a ZBL repulsion, on 780 impacts of Ar at 25 to 75 eV on 13 surfaces, against cells of about 800 to 1,500 atoms, which for the amorphous ones were wider but no deeper. The projectile's fate was the same in 97%, and the energy that it kept differed by a mean 0.4% of the impact's. Where either cell lost an atom off its top, both lost as many in about 70%. The counts of broken bonds differed by 28% of their mean. This sort of impact hasn't been checked against measurements.", "depths": "Depths count down from the host's top, which is the highest atom of its own elements in the slab at rest, outside any loose molecule, and are negative above that. Bonds are judged by distance.", "first_atoms_near_the_line_of_flight_in_r²SCAN": [{"atom": "F", "depth_Å": -0.63, "off_the_line_by_Å": 0.69, "bonded_to": "1 Si", "its_shortest_bond_Å": 1.59, "Bader_charge_e": -0.84}, {"atom": "Si", "depth_Å": 0.82, "off_the_line_by_Å": 0.1, "bonded_to": "3 N and 1 F", "its_shortest_bond_Å": 1.59, "Bader_charge_e": 3.11}, {"atom": "N", "depth_Å": 0.68, "off_the_line_by_Å": 1.72, "bonded_to": "3 Si", "its_shortest_bond_Å": 1.72, "Bader_charge_e": -2.3}, {"atom": "N", "depth_Å": 1.51, "off_the_line_by_Å": 1.53, "bonded_to": "3 Si", "its_shortest_bond_Å": 1.74, "Bader_charge_e": -2.3}], "outcome_in_r²SCAN": "The Ne is reflected, and keeps 0.81 eV (3.2% of its energy). Nothing else leaves within 251 fs. Once relaxed, atoms of the slab that have moved by over 1 Å: 2 F (the deepest began 0.7 Å beneath the host's top), of which 1 took a like atom's place. The furthest move is 2.96 Å. Bonds between its remaining atoms that are broken: 2 Si–F. New ones: 1 Si–F and 1 F–H (1.20 to 1.59 Å).", "the_trajectory_in_r²SCAN": {"fs": 251, "steps": 176, "the_projectile's_greatest_depth_Å": -0.65, "its_closest_approaches_Å": {"F": 1.34, "N": 1.78, "Si": 2.07}, "what_came_clear": [{"what": "Ne", "through": "the top", "clear_after_fs": 108, "kinetic_energy_far_away_eV": 0.81, "degrees_from_the_normal": 9, "turned_by_degrees": 171, "cost_of_the_rest_of_its_way_when_taken_out_eV": 0.01}], "greatest_kinetic_energy_of_one_of_the_slab's_atoms_eV": {"Si": {"in_the_trajectory": 1.09, "from_a_head-on_collision_of_two_free_atoms": 24.33}, "N": {"in_the_trajectory": 1.15, "from_a_head-on_collision_of_two_free_atoms": 24.18}, "F": {"in_the_trajectory": 13.29, "from_a_head-on_collision_of_two_free_atoms": 24.98}, "H": {"in_the_trajectory": 0.26, "from_a_head-on_collision_of_two_free_atoms": 4.53}}, "where_the_energy_is_at_the_end_eV": {"the_motion_of_all_that_left": 0.81, "the_motion_of_all_that_stayed": 7.03, "potential_energy": 11.47, "taken_up_by_friction": 5.92, "lost_by_the_total's_error": -0.23}, "some_steps": {"columns": ["fs", "the projectile's depth, Å", "its kinetic energy, eV", "its nearest atom, Å", "the slab's kinetic energy, eV", "the potential energy, eV"], "rows": [[0.8, -3.37, 24.99, "F 2.82", 0.0, 0.0], [5.0, -2.72, 24.8, "F 2.20", 0.0, 0.17], [9.3, -2.07, 22.09, "F 1.61", 0.1, 2.74], [13.2, -1.57, 11.6, "F 1.34", 3.81, 9.66], [15.8, -1.37, 8.28, "F 1.47", 10.12, 6.48], [22.7, -0.99, 7.72, "N 2.05", 13.69, 3.54], [31.6, -0.7, 5.15, "N 1.79", 9.26, 10.57], [40.6, -0.65, 5.43, "N 2.16", 10.8, 8.73], [49.6, -0.71, 4.89, "F 1.90", 9.3, 10.77], [64.6, -0.96, 0.65, "F 1.90", 9.43, 14.84], [87.1, -1.56, 0.82, "Si 3.08", 6.54, 17.26], [127.6, null, null, null, 10.13, 12.66], [249.1, null, null, null, 7.26, 11.3]]}}, "the_hardest_collision": {"about": "The step with the greatest force on the projectile, before anything had left. Its potential energy counts from the slab at rest and the projectile far away, and is a single point in each method on r²SCAN's structures.", "fs": 13.2, "depth_Å": -1.57, "nearest_atom": "F", "distance_Å": 1.34, "r²SCAN_force_eV_per_Å": 41.4, "the_projectile's_kinetic_energy_eV": 11.6, "potential_energy_eV": {"r²SCAN": 9.66, "r²SCAN+rVV10": 9.6, "PBEsol": 9.29, "RPBE": 9.96}, "the_methods'_spread": "0.67 eV, which is 3% of the impact's energy"}, "afterwards": {"about": "The slab was relaxed in r²SCAN to forces of 0.07 eV/Å, which can leave a few tenths of an eV of strain. The lasting energy is that of this slab, and of each atom or group that was taken out, relaxed and at rest, over the untouched slab's and the free projectile's. The other methods' are single points on r²SCAN's structures.", "lasting_energy_eV (negative is downhill)": {"r²SCAN": 4.18, "r²SCAN+rVV10": 4.13, "PBEsol": 3.75, "RPBE": 4.0}, "methods_on_its_sign": "they agree", "starting_places_with_no_like_atom_within_1_Å": "1 F", "the_furthest_moves_of_over_1_Å": ["F from -0.57 0.39 0.63 to -3.03 1.53 -0.55", "F from -3.28 1.60 -0.72 to -5.38 2.67 -1.16"]}, "starting_structure": {"about": "36 atoms at and beneath the first contact, relaxed in r²SCAN. All places are in Cartesian Å, with x and y from the aim, and z from the host's top. The line of flight crosses x = y = 0 at z = -0.82.", "cell": [[-10.136, 10.854, 0.0], [-11.321, -10.854, 0.0], [0.0, 0.0, 22.8]], "r²SCAN_gap_on_these_k-points_eV": 4.48, "atoms": ["H -0.74 -4.56 0.65", "F -0.57 0.39 0.63", "F 4.21 -1.26 0.61", "N -0.95 -3.81 0.00", "F 0.01 3.48 -0.33", "H -4.29 -0.76 -0.58", "N 0.83 -1.51 -0.68", "F -3.28 1.60 -0.72", "H -3.97 -2.93 -0.75", "Si -0.09 -0.03 -0.82", "Si 4.26 -1.42 -0.97", "Si 0.14 -3.04 -1.05", "N -4.80 -1.24 -1.32", "Si -2.01 -3.96 -1.37", "N 3.33 -2.83 -1.45", "N 0.87 1.25 -1.51", "H 3.93 2.52 -1.72", "N 3.14 -0.34 -1.73", "Si 0.15 2.81 -1.78", "N -1.55 -0.13 -1.82", "Si 2.08 -1.66 -1.86", "N 1.16 -4.24 -1.93", "Si -2.51 1.27 -2.09", "N -1.12 -2.73 -2.20", "N -1.48 2.64 -2.41", "Si 2.34 0.97 -2.44", "N 3.35 2.30 -2.53", "N 1.06 3.92 -2.77", "Si -4.30 -0.97 -2.95", "Si -1.52 -1.33 -3.12", "N -3.85 0.73 -3.13", "N 1.21 -1.76 -3.31", "N -3.04 -1.89 -3.71", "N 1.73 0.82 -4.09", "N -0.88 -0.31 -4.52", "Si 0.84 -0.61 -4.52"]}, "run_times": ["r²SCAN relaxation in VASP, 2 runs (190 atoms): 3,212 to 3,741 s each on 32 vCPUs (AMD EPYC, Intel Xeon).", "single points of a free atom or molecule in VASP, in several spin states (r²SCAN) (1 atoms): 35 s on 16 vCPUs (AMD EPYC).", "a leg of a r²SCAN trajectory in VASP, 3 runs (191 atoms): 3,487 to 7,347 s each on 32 vCPUs (AMD EPYC).", "r²SCAN relaxation in VASP, after an impact (190 atoms): 6,070 s on 32 vCPUs (AMD EPYC).", "single points in VASP (r²SCAN, r²SCAN+rVV10, PBEsol, RPBE), 3 runs (190 to 191 atoms): 401 to 611 s each on 32 vCPUs (AMD EPYC, Intel Xeon).", "single points of a free atom or molecule in VASP, in several spin states (r²SCAN, r²SCAN+rVV10, PBEsol, RPBE) (1 atoms): 72 s on 16 vCPUs (AMD EPYC).", "r²SCAN single point in VASP, with Bader's charges by critic2 (190 atoms): 361 s on 32 vCPUs (AMD EPYC)."]}